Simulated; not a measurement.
{"formula": "PbZr3O8", "space_group": "I-42m", "property": "Bader charges", "method": {"name": "r²SCAN, with Bader's analysis of the density", "program": "our DFT code", "known_error": "In our tests on over 100 crystals, our DFT code's and VASP's mean charges of an element differed by 0.01 e in the median, and by about 0.3 e at most, in perchlorates, where our DFT code's match a calculation with all the electrons."}, "notes": ["Sites are numbered by element in the order of the structure's list, and are given only where an element's atoms differ by 0.05 e or more.", "A Bader charge is not an oxidation state: in a salt it's usually smaller, and in an alloy it also counts how the atoms share the space.", "Our own script averages the atoms' charges, and gives any maximum of the density on a bond between two like atoms of a non-metal or metalloid to those atoms.", "The values leave out spin–orbit coupling.", "The remaining notes are on the crystal's structure and ground state.", "The gap in r²SCAN is typically 20 to 30% too narrow, by our tests."], "structure": {"cell": {"a": 5.143, "c": 10.653}, "sites": [["Pb", "2a", 0, 0, 0], ["Zr", "2b", 0, 0, 0.5], ["Zr", "4d", 0, 0.5, 0.25], ["O", "8i", 0.2284, 0.2284, 0.3429], ["O", "8i", 0.2474, 0.2474, 0.0982]], "relaxed_in": "r²SCAN", "starting_structure": "a guess, made by putting other elements into another crystal's structure, and relaxing or resizing it with learned potentials"}, "values": {"mean_charges_e": {"Pb": 2.19, "Zr": 2.7, "O": -1.29}, "charges_of_unlike_sites_e": {"O1": -1.32, "O2": -1.25}, "mean_basin_volumes_Å3": {"Pb": 13.2, "Zr": 10.0, "O": 12.2}}, "ground_state": {"method": "r²SCAN", "program": "our DFT code", "energy_above_hull_meV_per_atom": 45, "magnetic_order": "none"}, "run_times": {"this_property": ["Our DFT code, r²SCAN single point with Bader charges (12 atoms, 256 k-points): 10 s on 4 vCPUs (AMD EPYC)."]}}